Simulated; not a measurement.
{"formula": "HfV(PO4)3", "space_group": "R3c", "property": "Bader charges", "method": {"name": "r²SCAN, with Bader's analysis of the density", "program": "our DFT code", "known_error": "In our tests on over 100 crystals, our DFT code's and VASP's mean charges of an element differed by 0.01 e in the median, and by about 0.3 e at most, in perchlorates, where our DFT code's match a calculation with all the electrons."}, "notes": ["Sites are numbered by element in the order of the structure's list, and are given only where an element's atoms differ by 0.05 e or more.", "A Bader charge is not an oxidation state: in a salt it's usually smaller, and in an alloy it also counts how the atoms share the space.", "Our own script averages the atoms' charges, and gives any maximum of the density on a bond between two like atoms of a non-metal or metalloid to those atoms.", "The values leave out spin–orbit coupling.", "The remaining notes are on the crystal's structure and ground state.", "The gap in r²SCAN is typically 20 to 30% too narrow, by our tests."], "structure": {"cell": {"a": 8.623, "c": 21.953}, "sites": [["Hf", "6a", 0, 0, -0.0052], ["V", "6a", 0, 0, 0.2172], ["P", "18b", 0.0673, 0.3771, 0.2754], ["O", "18b", 0.0125, 0.1917, 0.5521], ["O", "18b", 0.0599, 0.1943, 0.2644], ["O", "18b", 0.1279, 0.4564, 0.6178], ["O", "18b", 0.1873, 0.4643, 0.3313]], "relaxed_in": "r²SCAN", "starting_structure": "a guess, made by putting other elements into a known structure and scaling its cell"}, "values": {"mean_charges_e": {"Hf": 2.87, "V": 2.48, "P": 3.92, "O": -1.43}, "charges_of_unlike_sites_e": {"O1": -1.51, "O2": -1.29, "O3": -1.5, "O4": -1.41}, "mean_basin_volumes_Å3": {"Hf": 9.8, "V": 6.3, "P": 2.8, "O": 16.2}}, "ground_state": {"method": "r²SCAN", "program": "our DFT code", "energy_above_hull_meV_per_atom": 51, "magnetic_order": "none"}, "notes_on_the_results": {"notes": ["The basins leave out 7% of the cell, where the density is under 0.001 electrons per bohr³."]}, "run_times": {"this_property": ["Our DFT code, r²SCAN single point with Bader charges (34 atoms, 108 k-points): 43 s on 16 vCPUs (AMD EPYC)."]}}